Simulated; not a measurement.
{"property": "segregation of a dopant, solute or vacancy to a planar fault", "host": "BN", "host_structure": "zinc-blende", "fault": "intrinsic stacking fault on (1 1 1)", "guest": "Sn on a site of B, at a charge of +1", "series": ["Guests on sites of B at the intrinsic stacking fault on (1 1 1) in zinc-blende BN"], "definition": "A segregation energy is that of the cell with the guest at a site, less that with it at the reference, 10.7 Å from the fault's middle. A negative one means that the fault binds the guest. The cell has a uniform background of opposite charge, and no free carriers. The record is for this charge alone, which needn't be the stable one. The fault is polar: in r²SCAN an electron's potential energy steps by +0.083 eV across it, as the height rises towards the cation face. So a positive guest lies 0.083 eV higher anywhere below the fault, until free carriers screen the step. Its energies are shifted to count from the crystal on the other side, with the repeated cell's own field taken out. Every method takes r²SCAN's step, so they agree more than they otherwise would.", "method": "r²SCAN, with plane waves and PAW, in a fixed periodic cell of 264 sites, in which the faults lie 23 Å apart and the guest 8.8 Å from its images. The learned potential PET-MAD, which knows no charge, relaxed 24 starts, with the guest or its neighbours pushed off each site. r²SCAN relaxed every atom, from each ideal site, shaken and without symmetry. The plane waves faded out smoothly about a cutoff of 510 eV, with Gaussian smearing of 0.01 eV, and energies are taken to zero width. The k-mesh was 3×3×1, shifted off Γ. The DFT code's search for lower electronic states ran on each final structure, and included magnetic ones. HSE06 and PBEsol repeated the main sites as single points on r²SCAN's structures, at 480 and 480 eV. The structures were scaled by 0.999 for PBEsol, which brings the pure host to that functional's own volume. There is no spin–orbit coupling, and no vibration or temperature. Neighbours are listed out to 1.91 Å, or to 1.22 times the nearest one's distance if that is more.", "known_errors": "No segregation energy has been checked against a measurement. Wider or longer cells moved ten guests' energies by 0.003 eV (3%) on average, and at most by 0.019. A search with about three times the starts, and harder shakes, changed one of 32 cases drawn at random by over 0.01 eV: an interstitial H, by 0.08. None of those guests had a lone pair.", "segregation_energy_on_the_site_nearest_the_fault's_middle_eV": {"r2SCAN": -0.5, "HSE06": -0.472, "PBEsol": -0.458}, "agreement": "The methods agree on the sign. They span 0.042, or 9% of their mean size.", "sites": [{"height_ang": 0.26, "segregation_energy_eV": {"r2SCAN": -0.5, "HSE06": -0.472, "PBEsol": -0.458}, "r2SCAN": {"without_the_guest": {"stacking": "hexagonal", "neighbours_ang": "3 N at 1.566, 1 N at 1.574", "bader_charge_e": 2.26}, "neighbours_ang": "4 N at 1.893", "move_off_the_site_ang": 0.01, "bader_charge_e": 2.25, "gap_on_a_mesh_that_misses_the_band_edges_eV": 5.15}}, {"height_ang": -1.84, "segregation_energy_eV": {"r2SCAN": -0.119, "HSE06": -0.107, "PBEsol": -0.113}, "r2SCAN": {"without_the_guest": {"stacking": "hexagonal", "neighbours_ang": "3 N at 1.564, 1 N at 1.575", "bader_charge_e": 2.26}, "neighbours_ang": "1 N at 1.882, 3 N at 1.887", "move_off_the_site_ang": 0.02, "bader_charge_e": 2.22, "gap_on_a_mesh_that_misses_the_band_edges_eV": 5.04}}, {"height_ang": 2.36, "segregation_energy_eV": {"r2SCAN": -0.305}, "r2SCAN": {"without_the_guest": {"stacking": "cubic", "neighbours_ang": "4 N at 1.564", "bader_charge_e": 2.27}, "neighbours_ang": "4 N at 1.891", "move_off_the_site_ang": 0.01, "bader_charge_e": 2.25, "gap_on_a_mesh_that_misses_the_band_edges_eV": 5.19}}, {"height_ang": -3.93, "segregation_energy_eV": {"r2SCAN": 0.121}, "r2SCAN": {"without_the_guest": {"stacking": "cubic", "neighbours_ang": "4 N at 1.563", "bader_charge_e": 2.26}, "neighbours_ang": "4 N at 1.884", "move_off_the_site_ang": 0.01, "bader_charge_e": 2.23, "gap_on_a_mesh_that_misses_the_band_edges_eV": 4.88}}, {"height_ang": -10.18, "segregation_energy_eV": {"r2SCAN": 0.083}, "r2SCAN": {"without_the_guest": {"stacking": "cubic", "neighbours_ang": "4 N at 1.563", "bader_charge_e": 2.26}, "neighbours_ang": "4 N at 1.885", "move_off_the_site_ang": 0.02, "bader_charge_e": 2.23, "gap_on_a_mesh_that_misses_the_band_edges_eV": 4.71}}, {"height_ang": 10.7, "role": "the reference", "stands_at_eV": 0.0, "r2SCAN": {"without_the_guest": {"stacking": "cubic", "neighbours_ang": "4 N at 1.563", "bader_charge_e": 2.26}, "neighbours_ang": "4 N at 1.885", "move_off_the_site_ang": 0.02, "bader_charge_e": 2.23, "gap_on_a_mesh_that_misses_the_band_edges_eV": 4.73}}], "clean_fault_r2SCAN": {"energy_mJ_per_m2": 208, "expansion_along_the_normal_ang": 0.037, "volume_for_each_site_ang3": 5.89}, "perfect_crystal_r2SCAN": {"space_group": "F-43m (216)", "unstrained_cell_to_which_the_indices_refer": {"a_ang": 3.61, "b_ang": 3.61, "c_ang": 3.61, "alpha": 90.0, "beta": 90.0, "gamma": 90.0}, "bulk_modulus_at_fixed_shape_and_sites_GPa": 391, "unstrained_gap_eV": 5.0}, "structures_r2SCAN": {"about": "The atoms are those nearest the guest, in Å from it, with z along the fault's normal.", "cell_ang": [[7.657, -4.421, 0.0], [0.0, 8.842, 0.0], [0.0, 0.0, 22.962]], "at_a_height_of_0.26_ang": ["Sn 0.000 0.000 0.000", "N 0.000 0.000 1.892", "N -1.544 -0.891 -0.642", "N 0.000 1.782 -0.642", "N 1.544 -0.891 -0.642", "N 0.000 0.000 -2.604", "B 1.296 2.304 -0.016", "B 2.644 -0.029 -0.016", "B -1.347 -2.275 -0.016", "B 1.347 -2.275 -0.016", "B -2.644 -0.029 -0.016", "B -1.296 2.304 -0.016", "B -1.311 -0.757 2.200", "B 0.000 1.514 2.200", "B 1.311 -0.757 2.200", "B -1.347 -0.778 -2.179", "B 0.000 1.556 -2.179", "B 1.347 -0.778 -2.179"], "at_the_reference": ["Sn 0.000 0.000 0.000", "N 0.000 0.000 1.884", "N 1.533 0.885 -0.647", "N 0.000 -1.770 -0.647", "N -1.533 0.885 -0.647", "B 1.341 2.277 -0.025", "B 2.642 0.023 -0.026", "B -1.301 -2.300 -0.025", "B 1.301 -2.300 -0.025", "B -2.642 0.023 -0.026", "B -1.341 2.277 -0.025", "B -1.310 -0.756 2.180", "B 1.309 -0.756 2.180", "B 0.000 1.512 2.180", "B 1.338 0.772 -2.178", "B 0.000 -1.545 -2.178", "B -1.338 0.772 -2.178"]}, "run_times": ["r²SCAN relaxation of the perfect crystal, in the DFT code (2 atoms): 6 s on 8 vCPUs (AMD EPYC).", "r²SCAN relaxation of a fault, with single points of it and of the perfect crystal, in the DFT code, 2 runs (22 to 46 atoms): 34 to 106 s each on 16 vCPUs (AMD EPYC).", "a search of a guest's sites and forms on the learned potential PET-MAD (264 atoms): 436 s on 16 vCPUs (AMD EPYC).", "r²SCAN runs of the wide cell without a guest, in the DFT code, 2 runs (264 atoms): 13 to 66 s each on 16 vCPUs (AMD EPYC).", "r²SCAN relaxation and single point of a guest at one site, in the DFT code, 6 runs (264 atoms): 190 to 694 s each on 16 vCPUs (AMD EPYC, Intel Xeon).", "HSE06 single points on r²SCAN's structures, in the DFT code (264 atoms): 54 s on one H100.", "PBEsol search for the perfect crystal's volume, in the DFT code (2 atoms): 4 s on 8 vCPUs (AMD EPYC).", "PBEsol single points on r²SCAN's structures, in the DFT code, 3 runs (264 atoms): 86 to 186 s each on 16 vCPUs (AMD EPYC, Intel Xeon)."]}